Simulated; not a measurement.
{"property": "nucleation of a metal on a surface: a small cluster", "metal": "Ir", "atoms": 3, "substrate": "Ru(0001), with a full layer of H in fcc hollows", "series": ["Ir clusters on Ru(0001), with a full layer of H in fcc hollows, by the number of atoms", "Clusters of 3 atoms on Ru(0001), with a full layer of H in fcc hollows, by the metal", "Clusters of 3 Ir atoms, by the substrate"], "slab": "The slab was cut from the bulk crystal, with 4 atomic layers. The lowest 2 are held at the bulk's places. Its cell has 80 atoms.", "method": "Plane-wave PAW DFT, with a dipole correction, a 3×3 k-mesh and 0.15 eV of Gaussian smearing, from which the energies are extrapolated to none. r²SCAN+rVV10 (cutoff 570 eV) chose the structures. RPBE (510 eV) and PBEsol (510 eV) relaxed those again wherever they give a value, with no wider search. All are on r²SCAN+rVV10's lattice. In the DFT code each final energy had a search for lower electronic states with collinear spins, which doesn't try every magnetic order. There is no spin–orbit, zero-point or thermal term, and no vibrations were calculated. The free atom is in each method's lowest state, which needn't be the real atom's.", "search": "The learned potentials PET-MAD-S v1.6.0 and PET-OMat-S v1.0.0 (with D3) and a third one relaxed 530 random, grown and altered starts, and any that split or came within 4.3 Å of its periodic image was dropped. r²SCAN+rVV10 at 450 eV on a 2×2 k-mesh shifted off Γ began to relax 8 of their low structures, and went on with 4, of which 2 had the full settings. A potential also chose some of the relaxations' steps, but every structure here ends on DFT's own forces (at most 0.06 eV/Å, or 0.08 in the other relaxed methods).", "definitions": "On the learned potentials most of this metal's clusters break bonds of this surface, so flat and heaped ones aren't compared. The energies are of the lowest structure that was met by relaxing clusters onto the surface, and include any reaction, so the binding against free atoms is only a lower bound. A positive binding is a gain.", "known_errors": "This method missed our own marks against measurements. In r²SCAN+rVV10, dimers' binding on metals had a median error of 47% (0.09 eV; always guessing the measured median gives 34%), too strong in 6 of 14, with the right sign in 10 of 11 changes over 0.1 eV. Lone atoms' binding, nearly all on metals, had a median error of 26% (0.53 eV; always guessing the measured median gives 15%), too strong in 21 of 26, with the right sign in 48 of 62 changes over 0.1 eV. Whether the flat cluster of six is the lower gave the observed wetting in 50 of 59 pairs, and wrongly said 'wets' in 9 and 'does not wet' in 0, while guessing that metals alone are wetted gets 50. No nitride, silica or passivated face was among these. A search of twice the effort from another seed, on 5 random pairs of this sort, ended over 0.1 eV lower for 3 of 10 structures and as much higher for 1 (by at most 0.6 eV, or 4% of that one's binding against free atoms).", "doubts": ["Some of these results are doubtful; see the notes after them."], "energies_eV": {"binding per atom, against lone adatoms": {"r²SCAN+rVV10": 0.75, "RPBE": 0.6, "PBEsol": 0.83}, "energy per atom over the bulk metal": {"r²SCAN+rVV10": 1.27, "RPBE": 0.93, "PBEsol": 1.39}, "binding per atom, against free atoms": {"r²SCAN+rVV10": 6.31, "RPBE": 5.59, "PBEsol": 6.98}}, "agreement_on_the_sign": {"binding per atom, against lone adatoms": "all 3 methods agree"}, "structures_in_r²SCAN+rVV10": {"surface_cell_ang": [[10.79, 0.0], [-5.39, 9.34]], "lowest": {"shape": "planar", "distances_between_neighbours_ang": [2.6, 2.7, 2.76], "each_atom's_nearest_in_the_slab_ang": ["H 1.58, H 1.68, H 1.71, H 1.74, Ru 2.56, Ru 2.60, Ru 2.89", "H 1.60, H 1.62, H 1.78, Ru 2.56, Ru 2.61, Ru 2.67", "H 1.59, H 1.64, Ru 2.49, Ru 2.72, Ru 2.76"], "heights_over_the_clean_slab's_highest_atom_but_H_ang": [2.09, 2.05, 2.13], "slab_bonds_parted": {"H–Ru": 20}, "largest_move_of_a_slab_atom_but_H_ang": 0.1, "bader_charge_e": 0.15, "atoms'_Hirshfeld_moments_muB": [0.0, 0.0, 0.0], "moment_of_the_cell_muB": 0.0, "work_function_eV": 5.37, "binding_within_the_cluster_lifted_off_and_frozen_eV": 6.69, "binding_of_that_frozen_cluster_to_the_slab_eV": 12.23, "distance_to_its_periodic_image_ang": 8.1, "atoms_from_its_middle_ang": ["Ir 0.20 1.59 0.00", "Ir 1.18 -0.99 -0.04", "Ir -1.38 -0.60 0.04"], "nearest_slab_atoms_ang": ["H 0.58 2.31 1.35", "H -2.67 -0.54 0.98", "H 1.39 -1.41 1.49", "H 1.48 -2.58 0.07", "H -2.15 -2.04 -0.16", "H -0.55 3.08 -0.21", "H -1.05 0.94 0.98", "H 1.29 0.54 0.86", "Ru -1.50 0.62 -2.13", "Ru 2.57 -1.70 -2.07", "Ru -0.14 3.02 -2.10", "Ru 1.28 0.63 -2.16", "Ru -0.16 -1.75 -2.14", "Ru -2.77 -1.68 -2.04", "H 3.94 -2.51 -1.04", "Ru 2.52 2.92 -2.06"]}}, "lone_adatom": {"binding_against_the_free_atom_eV": {"r²SCAN+rVV10": 5.55, "RPBE": 4.99, "PBEsol": 6.16}, "in_r²SCAN+rVV10": {"each_atom's_nearest_in_the_slab_ang": ["H 1.60, H 1.60, H 1.70, H 1.71, Ru 2.39, Ru 2.67"], "heights_over_the_clean_slab's_highest_atom_but_H_ang": [2.0], "slab_bonds_parted": {"H–Ru": 8}, "largest_move_of_a_slab_atom_but_H_ang": 0.12, "bader_charge_e": 0.09, "atoms'_Hirshfeld_moments_muB": [0.0], "moment_of_the_cell_muB": 0.0, "work_function_eV": 5.17}}, "free_atom's_unpaired_electrons": {"r²SCAN+rVV10": 3.0, "RPBE": 3.0, "PBEsol": 3.0}, "bulk_metal_cohesive_energy_eV": {"r²SCAN+rVV10": 7.58, "RPBE": 6.53, "PBEsol": 8.38}, "clean_slab_in_r²SCAN+rVV10": {"work_function_eV": 5.06}, "other_runs": "Those of the lone adatom, the clean slab and the other references are in this pair's record of two atoms, and each smaller cluster's in its own.", "notes_on_the_results": {"doubts": ["On the learned potentials, bonds of the slab parted under 100% of the clusters of four that were let down on it. Such structures are many, so a lower one may well have been missed, for the lone adatom too."]}, "run_times": ["relaxations with a learned potential, and not DFT, 2 runs (83 atoms): 18 to 27 s each on one shared H100.", "search for a cluster's structures on the learned potential PET-MAD-S v1.6.0 (83 atoms): 2,247 s on 8 vCPUs (AMD EPYC).", "search for a cluster's structures on the learned potential PET-OMat-S v1.0.0 (83 atoms): 1,485 s on 8 vCPUs (AMD EPYC).", "r²SCAN+rVV10 points of a first look at a cluster, in the DFT code, 4 runs (83 atoms): 340 to 503 s each on 8 vCPUs (Intel Xeon).", "r²SCAN+rVV10 points of a first look at a cluster (first steps chosen on PET-MAD-S v1.6.0, corrected to them), in the DFT code (83 atoms): 285 s on 8 vCPUs (AMD EPYC).", "r²SCAN+rVV10 points of a first look at a cluster (first steps chosen on PET-OMat-S v1.0.0, corrected to them), in the DFT code, 3 runs (83 atoms): 403 to 522 s each on 8 vCPUs (Intel Xeon).", "r²SCAN+rVV10 points that relax a cluster (first steps chosen on PET-OMat-S v1.0.0, corrected to them), in the DFT code, 2 runs (83 atoms): 254 to 364 s each on 8 vCPUs (Intel Xeon).", "r²SCAN+rVV10 points that relax a cluster (first steps chosen on PET-MAD-S v1.6.0, corrected to them), in the DFT code (83 atoms): 490 s on 8 vCPUs (Intel Xeon).", "r²SCAN+rVV10 points that relax a cluster, with the search for lower states (first steps chosen on PET-OMat-S v1.0.0, corrected to them), in the DFT code, 2 runs (83 atoms): 2,999 to 3,403 s each on 16 vCPUs (AMD EPYC).", "RPBE points that relax a cluster, with the search for lower states (first steps chosen on PET-OMat-S v1.0.0, corrected to them), in the DFT code (83 atoms): 315 s on 16 vCPUs (AMD EPYC).", "PBEsol points that relax a cluster, with the search for lower states (first steps chosen on PET-OMat-S v1.0.0, corrected to them), in the DFT code (83 atoms): 634 s on 16 vCPUs (Intel Xeon).", "r²SCAN+rVV10 single points of a cluster lifted off its slab, with the search for lower states, in the DFT code (3 atoms): 345 s on 8 vCPUs (AMD EPYC)."]}